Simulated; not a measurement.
{"property": "nucleation of a metal on a surface: a small cluster, flat against heaped", "metal": "Mn", "atoms": 4, "substrate": "θ-TaN(0001), with a full layer of NH in the places of the next N", "series": ["Mn clusters on θ-TaN(0001), with a full layer of NH in the places of the next N, by the number of atoms", "Clusters of 4 atoms on θ-TaN(0001), with a full layer of NH in the places of the next N, by the metal", "Clusters of 4 Mn atoms, by the substrate"], "slab": "The slab was cut from the bulk crystal, with 7 atomic layers, and Ta outermost on both sides before its top was covered. The lowest 3 are held at the bulk's places. Its cell has 108 atoms. θ-TaN has the structure of WC, and isn't the usual hexagonal phase, ε. Barrier films are mostly cubic or amorphous. The full, ordered layer is an idealised ending.", "method": "Plane-wave PAW DFT, with a dipole correction, a 3×3 k-mesh and 0.15 eV of Gaussian smearing, from which the energies are extrapolated to none. PBEsol (cutoff 510 eV) chose the structures. r²SCAN+rVV10 (510 eV) and RPBE (510 eV) relaxed those again wherever they give a value, with no wider search. All are on r²SCAN+rVV10's lattice. In the DFT code each final energy had a search for lower electronic states with collinear spins, which doesn't try every magnetic order. There is no spin–orbit, zero-point or thermal term, and no vibrations were calculated. The free atom is in each method's lowest state, which needn't be the real atom's.", "search": "The learned potentials PET-MAD-S v1.6.0 and PET-OMat-S v1.0.0 (with D3) and a third one relaxed 538 random, grown and altered starts, some of them as deep as the lone adatom, and any that split or came within 4.3 Å of its periodic image was dropped. PBEsol at 450 eV on a 2×2 k-mesh shifted off Γ began to relax 30 of their low structures, and went on with 11, of which 7 had the full settings. A potential also chose some of the relaxations' steps, but every structure here ends on DFT's own forces (at most 0.06 eV/Å, or 0.08 in the other relaxed methods). r²SCAN+rVV10's values for the flat cluster of 4 are from another structure, which another search had chosen, and which is 0.60 eV lower in that method.", "definitions": "A cluster is heaped if an atom sits on top of others, or stands over 1.2 Å above one and clearly further from the slab, so an upright one counts. Any other is called flat, and can be tilted, puckered or even three-dimensional. Either may be a saddle. One under which a bond of the slab has parted counts apart, as reacted. Reactions, alloying and defects weren't searched for. But for their difference, the energies are of the lower of flat and heaped, and a positive binding is a gain.", "known_errors": "This method missed our own marks against measurements. In r²SCAN+rVV10, dimers' binding on metals had a median error of 47% (0.09 eV; always guessing the measured median gives 34%), too strong in 6 of 14, with the right sign in 10 of 11 changes over 0.1 eV. Lone atoms' binding, nearly all on metals, had a median error of 26% (0.53 eV; always guessing the measured median gives 15%), too strong in 21 of 26, with the right sign in 48 of 62 changes over 0.1 eV. Whether the flat cluster of six is the lower gave the observed wetting in 50 of 59 pairs, and wrongly said 'wets' in 9 and 'does not wet' in 0, while guessing that metals alone are wetted gets 50. No nitride, silica or passivated face was among these. A search of twice the effort from another seed, on 25 random pairs of this sort, ended over 0.1 eV lower for 8 of 129 structures and as much higher for 1 (by at most 1.2 eV, or 11% of that one's binding against free atoms). It found 6 forms that the first hadn't, and missed 3. With a denser mesh (and a metal one layer thicker) or a wider sheet, the binding per atom of 12 clusters of four against free atoms moved by at most 0.09 eV (2%). Heaped less flat moved by at most 0.11 eV (10% of its mean size), but for one case whose new search missed the lowest heap, by 2.0 eV.", "doubts": ["Some of these results are doubtful; see the notes after them."], "energies_eV": {"heaped less flat, for the whole cluster (positive if flat is lower)": {"PBEsol": -0.49, "r²SCAN+rVV10": 1.17, "RPBE": -0.72}, "binding per atom, against lone adatoms": {"PBEsol": -0.07, "r²SCAN+rVV10": -0.27, "RPBE": -0.14}, "binding of the last atom, against a lone adatom": {"PBEsol": -0.61, "r²SCAN+rVV10": 0.29}, "binding per atom, against free atoms": {"PBEsol": 2.92, "r²SCAN+rVV10": 2.36, "RPBE": 1.62}, "binding against two clusters, of 2 and 2 atoms": {"PBEsol": -0.11, "r²SCAN+rVV10": 0.1}}, "agreement_on_the_sign": {"heaped less flat, for the whole cluster (positive if flat is lower)": "the methods disagree", "binding per atom, against lone adatoms": "all 3 methods agree"}, "reacted_over_the_lowest_intact_in_PBEsol_eV": -3.46, "structures_in_PBEsol": {"surface_cell_ang": [[10.15, 0.0], [-5.07, 8.79]], "flat": {"shape": "planar", "raised_atoms": 0, "distances_between_neighbours_ang": [2.28, 2.39, 2.5, 2.74], "each_atom's_nearest_in_the_slab_ang": ["N 1.93, N 1.97, N 2.05", "N 1.86, N 1.98, N 2.07", "N 1.89, N 1.92, N 2.07", "N 1.92, N 1.93, N 2.12"], "heights_over_the_clean_slab's_highest_atom_but_H_ang": [0.87, 0.93, 0.56, 0.86], "largest_move_of_a_slab_atom_but_H_ang": 0.7, "bader_charge_e": 2.4, "atoms'_Hirshfeld_moments_muB": [2.6, -3.3, 0.0, -2.8], "moment_of_the_cell_muB": -4.1, "work_function_eV": 2.74, "binding_within_the_cluster_lifted_off_and_frozen_eV": 3.83, "binding_of_that_frozen_cluster_to_the_slab_eV": 7.38, "distance_to_its_periodic_image_ang": 5.6, "atoms_from_its_middle_ang": ["Mn 0.00 -0.55 0.06", "Mn -2.32 -2.01 0.12", "Mn 0.16 1.82 -0.24", "Mn 2.15 0.74 0.06"], "nearest_slab_atoms_ang": ["N -0.56 -2.48 -0.30", "N -1.39 0.73 -0.31", "N 1.84 -1.11 -0.35", "N 1.91 2.62 -0.30", "N -3.55 -0.70 -0.72", "N -3.41 -3.56 -0.69", "N -0.83 3.59 -0.68", "N 4.14 0.76 -0.68", "Ta 0.76 0.77 -2.19", "H -3.85 -0.29 0.18", "H -3.75 -3.86 0.24", "H 4.52 0.82 0.27", "H -0.16 -3.17 0.35", "H -1.06 3.93 0.25", "H 2.29 3.25 0.42", "H 2.23 -1.79 0.32", "H -2.13 0.80 0.41", "Ta -1.82 -0.62 -2.00", "Ta -1.79 2.20 -1.99", "Ta 0.87 3.71 -1.98", "Ta -1.68 -3.63 -1.98", "Ta 0.84 -2.22 -1.97", "Ta 3.33 -0.75 -1.98", "Ta 3.33 2.25 -1.98", "Ta -4.29 -2.17 -2.03"]}, "heaped": {"shape": "three-dimensional", "raised_atoms": 1, "distances_between_neighbours_ang": [2.28, 2.28, 2.28, 2.41, 2.41, 2.41], "each_atom's_nearest_in_the_slab_ang": ["N 1.94, N 1.94, N 2.08", "N 1.94, N 1.94, N 2.08", "N 1.94, N 1.94, N 2.08", "N 3.15, N 3.15, N 3.15, H 3.35, H 3.35, H 3.35"], "heights_over_the_clean_slab's_highest_atom_but_H_ang": [0.71, 0.71, 0.71, 2.73], "largest_move_of_a_slab_atom_but_H_ang": 0.71, "bader_charge_e": 1.54, "atoms'_Hirshfeld_moments_muB": [-1.2, -1.2, -1.2, 4.0], "moment_of_the_cell_muB": 0.3, "work_function_eV": 2.67, "binding_within_the_cluster_lifted_off_and_frozen_eV": 4.75, "binding_of_that_frozen_cluster_to_the_slab_eV": 6.95, "distance_to_its_periodic_image_ang": 8.3, "atoms_from_its_middle_ang": ["Mn -0.66 1.14 -0.50", "Mn -0.66 -1.14 -0.50", "Mn 1.32 0.00 -0.51", "Mn 0.00 0.00 1.51"], "nearest_slab_atoms_ang": ["N -2.21 0.00 -0.73", "N 1.10 1.91 -0.73", "N 1.10 -1.91 -0.73", "N 3.32 0.00 -1.09", "N -1.66 2.87 -1.09", "N -1.66 -2.87 -1.09", "H 3.74 0.00 -0.16", "H -1.87 -3.24 -0.16", "H -1.87 3.24 -0.16", "Ta 0.00 0.00 -2.60", "H 1.48 -2.57 -0.04", "H -2.97 0.00 -0.04", "H 1.49 2.57 -0.04", "Ta 2.53 1.52 -2.39", "Ta 2.53 -1.52 -2.39", "Ta -2.58 1.44 -2.39", "Ta -2.58 -1.44 -2.39", "Ta 0.05 2.95 -2.39", "Ta 0.05 -2.95 -2.39"]}, "reacted": {"shape": "planar", "distances_between_neighbours_ang": [2.67, 2.67, 2.74, 2.74, 2.76], "each_atom's_nearest_in_the_slab_ang": ["H 1.87, N 1.88, N 1.88, N 2.02", "H 1.84, H 1.89, N 1.91, N 2.00, N 2.06", "H 1.84, H 1.88, N 1.91, N 2.00, N 2.05", "H 1.71, H 1.71, N 1.88, N 2.04, N 2.04"], "heights_over_the_clean_slab's_highest_atom_but_H_ang": [0.99, 1.13, 1.13, 1.13], "slab_bonds_parted": {"H–N": 3}, "largest_move_of_a_slab_atom_but_H_ang": 0.16, "bader_charge_e": 4.24, "atoms'_Hirshfeld_moments_muB": [3.2, -3.2, -3.2, 2.9], "moment_of_the_cell_muB": -0.3, "work_function_eV": 3.4, "distance_to_its_periodic_image_ang": 5.5, "atoms_from_its_middle_ang": ["Mn -1.15 2.00 -0.10", "Mn 1.18 0.71 0.03", "Mn -1.20 -0.67 0.03", "Mn 1.17 -2.03 0.04"], "nearest_slab_atoms_ang": ["H 1.79 -0.78 1.02", "H -0.22 -1.94 1.02", "H -0.39 0.67 0.98", "N 0.43 -0.75 -1.11", "N 0.49 2.15 -1.02", "N -2.10 0.65 -1.02", "N -2.07 3.59 -0.94", "N 0.48 -3.66 -0.97", "N 2.93 -2.24 -0.97", "N -2.08 -2.22 -1.00", "N 2.96 0.69 -1.00", "H -2.28 -2.73 -0.13", "H 3.51 0.61 -0.13", "H -2.34 4.06 -0.07", "H 3.56 -2.18 -0.15", "H 0.11 -4.17 -0.15", "Ta -0.40 0.70 -2.38", "Ta -0.38 3.63 -2.29", "Ta -2.96 2.15 -2.29", "Ta -0.40 -2.26 -2.33", "Ta 2.16 -0.78 -2.33", "Ta -2.96 -0.78 -2.31", "Ta 2.16 2.17 -2.31", "Ta 2.15 -3.73 -2.29", "H 2.93 3.56 -0.06", "H -4.55 -0.76 -0.06"]}}, "lone_adatom": {"binding_against_the_free_atom_eV": {"PBEsol": 2.99, "r²SCAN+rVV10": 2.63, "RPBE": 1.76}, "in_PBEsol": {"each_atom's_nearest_in_the_slab_ang": ["N 1.93, N 1.93, N 1.93"], "heights_over_the_clean_slab's_highest_atom_but_H_ang": [0.97], "largest_move_of_a_slab_atom_but_H_ang": 0.12, "bader_charge_e": 0.92, "atoms'_Hirshfeld_moments_muB": [3.8], "moment_of_the_cell_muB": 4.2, "work_function_eV": 2.57}}, "free_atom's_unpaired_electrons": {"PBEsol": 5.0, "r²SCAN+rVV10": 5.0, "RPBE": 5.0}, "clean_slab_in_PBEsol": {"work_function_eV": 2.85}, "other_runs": "Those of the lone adatom, the clean slab and the other references are in this pair's record of two atoms, and each smaller cluster's in its own.", "notes_on_the_results": {"doubts": ["With 1, 2, 3 and 4 Mn a reacted structure lies lower in PBEsol, so the intact ones that the energies use are only metastable.", "The program questioned the state or energy of the lone adatom in r²SCAN+rVV10 (lower_energy_magnetic_state), the flat cluster in r²SCAN+rVV10 (unconfirmed_state) and the clean slab in r²SCAN+rVV10 (lower_energy_magnetic_state).", "The clean slab is magnetic in r²SCAN+rVV10, which may be an artefact, and the energies there include whatever of that magnetism the metal quenches."]}, "run_times": ["relaxations with a learned potential, and not DFT, 5 runs (112 atoms): 1 to 18 s each on one shared H100.", "search for a cluster's structures on the learned potential PET-MAD-S v1.6.0 (112 atoms): 957 s on 8 vCPUs (Intel Xeon).", "search for a cluster's structures on the learned potential PET-OMat-S v1.0.0 (112 atoms): 764 s on 8 vCPUs (AMD EPYC).", "PBEsol points of a first look at a cluster, in the DFT code, 10 runs (112 atoms): 17 to 23 s each on one H100.", "PBEsol points of a first look at a cluster (first steps chosen on PET-MAD-S v1.6.0, corrected to them), in the DFT code, 7 runs (112 atoms): 28 to 49 s each on one H100.", "PBEsol points of a first look at a cluster (first steps chosen on PET-OMat-S v1.0.0, corrected to them), in the DFT code, 10 runs (112 atoms): 24 to 34 s each on one H100.", "PBEsol points that relax a cluster, in the DFT code, 3 runs (112 atoms): 21 to 26 s each on one H100.", "PBEsol points that relax a cluster (first steps chosen on PET-OMat-S v1.0.0, corrected to them), in the DFT code, 5 runs (112 atoms): 24 to 38 s each on one H100.", "PBEsol points that relax a cluster (first steps chosen on PET-MAD-S v1.6.0, corrected to them), in the DFT code, 3 runs (112 atoms): 32 to 44 s each on one H100.", "PBEsol points that relax a cluster, with the search for lower states, in the DFT code, 2 runs (112 atoms): 56 to 61 s each on one H100.", "PBEsol points that relax a cluster, with the search for lower states (first steps chosen on PET-MAD-S v1.6.0, corrected to them), in the DFT code, 3 runs (112 atoms): 59 to 83 s each on one H100.", "PBEsol points that relax a cluster, with the search for lower states (first steps chosen on PET-OMat-S v1.0.0, corrected to them), in the DFT code, 2 runs (112 atoms): 55 to 98 s each on one H100.", "search for a cluster's structures at the lone adatom's depth, on the learned potential PET-MAD-S v1.6.0, 3 runs (112 atoms): 165 to 208 s each on 16 vCPUs (AMD EPYC).", "search for a cluster's structures at the lone adatom's depth, on the learned potential PET-OMat-S v1.0.0, 3 runs (112 atoms): 88 to 213 s each on 16 vCPUs (AMD EPYC).", "r²SCAN+rVV10 points that relax a cluster, with the search for lower states (first steps chosen on PET-OMat-S v1.0.0, corrected to them), in the DFT code (112 atoms): 264 s on one H100.", "RPBE points that relax a cluster, with the search for lower states (first steps chosen on PET-OMat-S v1.0.0, corrected to them), in the DFT code (112 atoms): 76 s on one H100.", "PBEsol single points of a cluster lifted off its slab, with the search for lower states, in the DFT code, 2 runs (4 atoms): 11 to 21 s each on one H100.", "r²SCAN+rVV10 points that relax a cluster, with the search for lower states (first steps chosen on PET-MAD-S v1.6.0, corrected to them), in the DFT code (112 atoms): 289 s on one H100.", "RPBE points that relax a cluster, with the search for lower states (first steps chosen on PET-MAD-S v1.6.0, corrected to them), in the DFT code (112 atoms): 64 s on one H100."]}